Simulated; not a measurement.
{"subject": "Diffusion of the N vacancy along the (10-13) twin boundary of TaN (WC type)", "series": ["Vacancies, alone or with a guest, diffusing along the (10-13) twin boundary of TaN (WC type), in which the moving element changes", "Diffusion of the N vacancy along grain boundaries of TaN (WC type), in which the boundary changes"], "method": "Plane-wave PAW r²SCAN, at a cutoff of 510 eV, with no spin–orbit coupling, zero-point energy, tunnelling or entropy. The periodic cell has 168 sites and one defect, 8.8 Å from its images. Its size is fixed, as are the atoms at its second boundary, 12.9 Å away. The perfect crystal's cell has 128 sites, and meshes that are about as dense. A learned potential proposed the defect's forms and the hops between them, some of several atoms at once, within about 4.5 Å of the boundary. An optimiser of ours then relaxed on r²SCAN's forces the forms that might be lowest, and the forms and saddles of the lowest routes, aiming at 0.03 eV/Å, on 6 k-points and with a Gaussian smearing of 0.25 eV. Those runs had no spin. Hops in which atoms pass from site to site in a ring round the cell were left out. Each relaxed hop was traced from end to end, in steps that move no atom by more than about 1 Å, so a short one may have no points but its ends and its top. No frequencies were calculated. Each energy is a single point on 30 k-points, with a search for lower electronic states, extrapolated from a smearing of 0.15 eV. There the program solves a few k-points and interpolates to the rest, and the search's trials take a coarser mesh. The other methods are such single points on r²SCAN's deciding structures, on 30 k-points, scaled to their own volume of TaN: PBEsol (480 eV, lengths × 0.9954) and RPBE (480 eV, lengths × 1.0098). Lengths, charges and moments are r²SCAN's. A route is a chain of hops that carries the defect on without end, at least partly along the named direction, and its migration barrier is its highest point over that defect's lowest form. Of the host's atoms only N was sent from site to site, so forms and routes with antisites weren't sought, though any that turned up count. They could raise or lower the barrier. The clean boundary has the crystal's composition, and a strongly bound defect may mean that a real one doesn't. Each migration barrier counts from the lowest state in its own cell, so where the boundary binds the mover it can have a higher one than the crystal and still carry more.", "known_errors": "In random cases without a gap, a second search, twice as hard and on another potential, changed the easiest direction's value by 0.03 eV on average (2% of the mean value), and by over 0.1 eV in 4 of 32, and the other direction's by 0.02 eV on average (1% of the mean value), and by over 0.1 eV in 3 of 32. In tests, mostly of metals' grain boundaries, a new search in a cell of about twice the area changed the easiest direction's value by 0.15 eV on average (8% of the mean value), and by over 0.1 eV in 7 of 12, and the other direction's by 0.13 eV on average (6% of the mean value), and by over 0.1 eV in 3 of 11. One ordered boundary or interface at 0 K isn't a real one, which is more disordered and has many routes.", "lab_check": "Too few measurements could be compared to pass or fail our migration barriers in conducting compounds. The mean error of r²SCAN was 1.56 eV for 3 loosely measured activation energies of guests in films of TiN (205% of their size, with all of ours too high). Such measurements disagree widely, and a film may have open gaps between its grains.", "clean_boundary": {"method": "r²SCAN", "crystal": "WC type", "disorientation_deg": 71.8, "energy_J_m2": 2.235, "excess_volume_A": 0.31, "roomiest_hole_radius_A": 2.03, "roomiest_hole_radius_in_the_bulk_A": 1.84, "repeat_in_coincidence_cells": 1, "found_by": "A search of 2,001 trials on interatomic potentials, ranked by the learned PET-MAD, varied the grains' slide, the boundary's number of atoms and its repeat, at the crystal's composition. r²SCAN relaxed the lowest candidates, and this is the lowest of those that ended soundly, or the simplest that ties with it."}, "in_the_perfect_crystal": [{"defect": "the N vacancy", "searched": {"PET-MAD": {"starts": 5, "forms": 2, "paths": 7}, "r²SCAN": {"forms": 2, "paths": 1}}, "forms": [{"form": "A", "emptiest_N_site_before_it_was_emptied": {"neighbours_A": {"Ta": [2.23, 2.23, 2.23, 2.23, 2.23, 2.23]}, "next_atom_beyond_those_A": 2.88, "Voronoi_volume_A3": 10.8}, "nearest_atom_to_that_site_now_A": 2.24, "over_the_lowest_form_eV": {"r²SCAN": 0.0}}, {"form": "B", "emptiest_N_site_before_it_was_emptied": {"neighbours_A": {"Ta": [2.23, 2.23, 2.23, 2.23, 2.23, 2.23]}, "next_atom_beyond_those_A": 2.88, "Voronoi_volume_A3": 10.8}, "nearest_atom_to_that_site_now_A": 2.21, "host_atoms_well_off_their_sites": 1, "over_the_lowest_form_eV": {"r²SCAN": 6.83}}], "main_hops": [{"hop": 1, "between_forms": ["A", "A"], "atoms_that_move_A": [["N", 2.92]], "N_at_the_top": {"neighbours_A": {"Ta": [2.04, 2.04, 2.23, 2.24, 2.45, 2.45], "N": [2.24]}, "next_atom_beyond_those_A": 3.07, "Voronoi_volume_A3": 11.2, "Bader_charge_e": -1.74}, "top_over_its_two_ends_eV": {"r²SCAN": [4.31, 4.31]}, "top_over_the_lowest_form_eV": {"r²SCAN": 4.31}}], "lowest_route_in_any_direction": {"hops_in_a_repeat": 1, "repeat_A": 2.94, "highest_hop": 1, "migration_barrier_eV": {"r²SCAN": 4.31, "PBEsol": 3.9, "RPBE": 3.77}}}], "at_the_boundary": [{"defect": "the N vacancy", "searched": {"PET-MAD": {"starts": 42, "forms": 25, "paths": 399}, "r²SCAN": {"forms": 9, "paths": 6, "further_tops_looked_at": 6}}, "forms": [{"form": "A", "emptiest_N_site_before_it_was_emptied": {"height_A": 0.85, "neighbours_A": {"Ta": [2.09, 2.14, 2.14, 2.16, 2.16]}, "next_atom_beyond_those_A": 2.48, "Voronoi_volume_A3": 10.7}, "nearest_atom_to_that_site_now_A": 1.98, "over_the_lowest_form_eV": {"r²SCAN": 0.0}}, {"form": "B", "emptiest_N_site_before_it_was_emptied": {"height_A": 1.68, "neighbours_A": {"Ta": [2.13, 2.13, 2.13, 2.25, 2.46]}, "next_atom_beyond_those_A": 2.79, "Voronoi_volume_A3": 12.3}, "nearest_atom_to_that_site_now_A": 2.14, "over_the_lowest_form_eV": {"r²SCAN": 0.17}}, {"form": "C", "emptiest_N_site_before_it_was_emptied": {"height_A": 1.63, "neighbours_A": {"Ta": [2.12, 2.12, 2.18, 2.23, 2.23]}, "next_atom_beyond_those_A": 2.48, "Voronoi_volume_A3": 11.1}, "nearest_atom_to_that_site_now_A": 2.09, "over_the_lowest_form_eV": {"r²SCAN": 0.47}}, {"form": "D", "emptiest_N_site_before_it_was_emptied": {"height_A": 0.39, "neighbours_A": {"Ta": [2.19, 2.19, 2.26, 2.26, 2.33, 2.44]}, "next_atom_beyond_those_A": 2.94, "Voronoi_volume_A3": 11.9}, "nearest_atom_to_that_site_now_A": 2.23, "over_the_lowest_form_eV": {"r²SCAN": 0.72}}, {"form": "E", "emptiest_N_site_before_it_was_emptied": {"height_A": 0.39, "neighbours_A": {"Ta": [2.19, 2.19, 2.26, 2.26, 2.33, 2.44]}, "next_atom_beyond_those_A": 2.94, "Voronoi_volume_A3": 11.9}, "nearest_atom_to_that_site_now_A": 2.16, "host_atoms_well_off_their_sites": 1, "over_the_lowest_form_eV": {"r²SCAN": 1.64}}, {"form": "F", "emptiest_N_site_before_it_was_emptied": {"height_A": 2.4, "neighbours_A": {"Ta": [2.18, 2.19, 2.19, 2.21, 2.21, 2.32]}, "next_atom_beyond_those_A": 2.81, "Voronoi_volume_A3": 10.6}, "nearest_atom_to_that_site_now_A": 2.11, "over_the_lowest_form_eV": {"r²SCAN": 1.65}}, {"form": "G", "emptiest_N_site_before_it_was_emptied": {"height_A": 3.21, "neighbours_A": {"Ta": [2.19, 2.23, 2.23, 2.27, 2.27, 2.28]}, "next_atom_beyond_those_A": 2.92, "Voronoi_volume_A3": 11.0}, "nearest_atom_to_that_site_now_A": 2.1, "over_the_lowest_form_eV": {"r²SCAN": 1.65}}, {"form": "H", "emptiest_N_site_before_it_was_emptied": {"height_A": 4.16, "neighbours_A": {"Ta": [2.18, 2.21, 2.21, 2.23, 2.23, 2.34]}, "next_atom_beyond_those_A": 2.75, "Voronoi_volume_A3": 10.8}, "nearest_atom_to_that_site_now_A": 2.16, "over_the_lowest_form_eV": {"r²SCAN": 2.05}}], "main_hops": [{"hop": 1, "between_forms": ["A", "A"], "atoms_that_move_A": [["N", 2.92]], "N_at_the_top": {"height_A": 1.15, "neighbours_A": {"Ta": [1.86, 1.95, 2.15, 2.16], "N": [2.34]}, "next_atom_beyond_those_A": 2.89, "Voronoi_volume_A3": 11.8, "Bader_charge_e": -1.63}, "top_over_its_two_ends_eV": {"r²SCAN": [2.07, 2.07]}, "top_over_the_lowest_form_eV": {"r²SCAN": 2.07}}, {"hop": 2, "between_forms": ["E", "D"], "atoms_that_move_A": [["N", 1.76]], "N_at_the_top": {"height_A": 0.86, "neighbours_A": {"Ta": [2.06, 2.12]}, "next_atom_beyond_those_A": 2.59, "Voronoi_volume_A3": 13.7, "Bader_charge_e": -1.5}, "top_over_its_two_ends_eV": {"r²SCAN": [0.66, 1.58]}, "top_over_the_lowest_form_eV": {"r²SCAN": 2.3}}, {"hop": 3, "between_forms": ["A", "B"], "atoms_that_move_A": [["N", 2.78]], "N_at_the_top": {"height_A": 1.42, "neighbours_A": {"Ta": [1.88, 1.97, 2.07, 2.36], "N": [2.27]}, "next_atom_beyond_those_A": 2.87, "Voronoi_volume_A3": 12.7, "Bader_charge_e": -1.64, "moment_muB": 0.03}, "top_over_its_two_ends_eV": {"r²SCAN": [3.62, 3.45]}, "top_over_the_lowest_form_eV": {"r²SCAN": 3.62}}, {"hop": 4, "between_forms": ["A", "D"], "atoms_that_move_A": [["N", 3.25]], "N_at_the_top": {"height_A": 0.6, "neighbours_A": {"Ta": [1.89, 1.96]}, "next_atom_beyond_those_A": 2.46, "Voronoi_volume_A3": 13.1, "Bader_charge_e": -1.48}, "top_over_its_two_ends_eV": {"r²SCAN": [3.76, 3.03]}, "top_over_the_lowest_form_eV": {"r²SCAN": 3.76}}, {"hop": 5, "between_forms": ["B", "E"], "atoms_that_move_A": [["N", 3.19]], "N_at_the_top": {"height_A": 0.26, "neighbours_A": {"Ta": [1.83, 1.84, 1.87]}, "next_atom_beyond_those_A": 2.5, "Voronoi_volume_A3": 12.9, "Bader_charge_e": -1.53}, "top_over_its_two_ends_eV": {"r²SCAN": [4.34, 2.87]}, "top_over_the_lowest_form_eV": {"r²SCAN": 4.51}}], "lowest_route_along_[1-210]": {"hops_in_a_repeat": 1, "repeat_A": {"[1-210]": 2.94, "[30-3-2]": 0.0}, "highest_hop": 1, "migration_barrier_eV": {"r²SCAN": 2.07, "PBEsol": 2.09, "RPBE": 1.82}}, "lowest_route_along_[30-3-2]": {"hops_in_a_repeat": 4, "repeat_A": {"[1-210]": 4.4, "[30-3-2]": 8.16}, "highest_hop": 5, "migration_barrier_eV": {"r²SCAN": 4.51, "PBEsol": 4.69, "RPBE": 4.02}}}], "result": {"in the perfect crystal": {"migration_barrier_eV": {"r²SCAN": 4.31, "PBEsol": 3.9, "RPBE": 3.77}}, "along [1-210]": {"migration_barrier_eV": {"r²SCAN": 2.07, "PBEsol": 2.09, "RPBE": 1.82}}, "along [30-3-2]": {"migration_barrier_eV": {"r²SCAN": 4.51, "PBEsol": 4.69, "RPBE": 4.02}}, "segregation_energy_eV_negative_if_bound": {"r²SCAN": -2.63, "PBEsol": -2.48, "RPBE": -2.38}, "easiest_top_over_the_lowest_state_in_the_perfect_crystal_eV": {"r²SCAN": -0.56, "PBEsol": -0.39, "RPBE": -0.56}, "easiest_direction_less_the_perfect_crystal_eV": {"r²SCAN": -2.24, "PBEsol": -1.8, "RPBE": -1.95}, "agreement": "The methods agree on the sign. In r²SCAN, PBEsol and RPBE the migration barrier is lower along the boundary. They span 0.44 eV, or 20% of the largest.", "with_the_segregation_energy_counted": {"about": "That difference plus the segregation energy is the change in the activation energy of the flux that this defect carries, while it's dilute and in equilibrium with the perfect crystal. A strongly bound one soon fills its sites, and then gains less. Another defect may carry more.", "easiest_direction_less_the_perfect_crystal_eV": {"r²SCAN": -4.87, "PBEsol": -4.29, "RPBE": -4.33}, "agreement": "The methods agree on the sign. In r²SCAN, PBEsol and RPBE that flux has a lower activation energy along the boundary. They span 0.58 eV, or 12% of the largest."}, "log10_rates": {"about": "The common logarithm of (kT/h) exp(−E/kT), per second, with that migration barrier as E. The prefactor is assumed, and entropies and correlation are left out, so it may be off by a few powers of ten. It's for a defect that is already there.", "at_100_C": {"easiest direction": {"r²SCAN": -15.1, "PBEsol": -15.3, "RPBE": -11.7, "spread": 3.6}, "perfect crystal": {"r²SCAN": -45.3, "PBEsol": -39.8, "RPBE": -38.0, "spread": 7.3}}, "at_400_C": {"easiest direction": {"r²SCAN": -2.4, "PBEsol": -2.5, "RPBE": -0.5, "spread": 2.0}, "perfect crystal": {"r²SCAN": -19.1, "PBEsol": -16.1, "RPBE": -15.1, "spread": 4.0}}}}, "structures": {"of": "the N vacancy, at the boundary, relaxed in r²SCAN", "cell_A": [[8.8095, 0.0, 0.0], [4.4048, 8.1564, 0.0], [0.0, 0.0, 25.8079]], "boundary_at_z_A": 12.9, "symbols": "Ta Ta Ta Ta Ta Ta Ta Ta Ta Ta Ta Ta N N N N N N N N N N N N Ta Ta Ta Ta Ta Ta Ta Ta Ta Ta Ta Ta Ta Ta Ta Ta Ta Ta Ta Ta Ta Ta Ta Ta Ta Ta Ta Ta Ta Ta Ta Ta Ta Ta Ta Ta Ta Ta Ta Ta Ta Ta Ta Ta Ta Ta Ta Ta Ta Ta Ta Ta Ta Ta Ta Ta Ta Ta Ta Ta Ta Ta Ta Ta Ta Ta Ta Ta Ta Ta Ta Ta N N N N N N N N N N N N N N N N N N N N N N N N N N N N N N N N N N N N N N N N N N N N N N N N N N N N N N N N N N N N N N N N N N N N N N N", "lowest_form_A": [[2.94, 3.13, 0.38], [1.47, 5.54, 1.38], [2.94, 0.81, 24.15], [2.94, 6.53, 25.02], [5.87, 3.13, 0.38], [4.4, 5.54, 1.38], [5.87, 0.81, 24.15], [5.87, 6.53, 25.02], [8.81, 3.13, 0.38], [7.34, 5.54, 1.38], [8.81, 0.81, 24.15], [8.81, 6.53, 25.02], [1.47, 7.65, 0.39], [1.47, 2.01, 1.63], [2.94, 4.47, 24.13], [1.47, 2.12, 24.96], [4.4, 7.65, 0.39], [4.4, 2.01, 1.63], [5.87, 4.47, 24.13], [4.4, 2.12, 24.96], [7.34, 7.65, 0.39], [7.34, 2.01, 1.63], [8.81, 4.47, 24.13], [7.34, 2.12, 24.96], [2.94, 8.04, 2.07], [2.94, 2.24, 3.15], [1.47, 4.63, 4.04], [2.94, 7.03, 4.88], [2.94, 1.24, 5.83], [1.47, 3.63, 6.73], [2.94, 6.02, 7.63], [2.94, 0.24, 8.54], [1.47, 2.64, 9.43], [2.94, 5.01, 10.36], [1.44, 7.4, 11.26], [1.47, 1.65, 12.12], [1.44, 4.83, 13.18], [2.94, 2.56, 14.31], [1.47, 0.08, 14.96], [1.47, 5.9, 15.99], [2.94, 3.52, 16.93], [1.47, 1.12, 17.77], [1.47, 6.92, 18.7], [2.94, 4.54, 19.6], [1.47, 2.16, 20.5], [1.47, 7.94, 21.42], [2.94, 5.56, 22.3], [1.47, 3.23, 23.19], [5.87, 8.04, 2.07], [5.87, 2.24, 3.15], [4.4, 4.63, 4.04], [5.87, 7.03, 4.88], [5.87, 1.24, 5.83], [4.4, 3.63, 6.73], [5.87, 6.02, 7.61], [5.88, 0.24, 8.54], [4.4, 2.64, 9.43], [5.87, 4.97, 10.31], [4.43, 7.4, 11.26], [4.4, 1.65, 12.12], [4.43, 4.83, 13.18], [5.89, 2.58, 14.29], [4.4, 0.08, 14.96], [4.4, 5.9, 15.99], [5.87, 3.52, 16.93], [4.41, 1.12, 17.77], [4.4, 6.92, 18.7], [5.87, 4.54, 19.61], [4.4, 2.16, 20.5], [4.4, 7.94, 21.42], [5.87, 5.56, 22.3], [4.4, 3.23, 23.19], [8.81, 8.04, 2.07], [8.81, 2.24, 3.15], [7.34, 4.62, 4.04], [8.81, 7.03, 4.88], [8.81, 1.24, 5.83], [7.34, 3.63, 6.72], [8.81, 6.02, 7.61], [8.81, 0.24, 8.54], [7.34, 2.63, 9.42], [8.81, 4.97, 10.31], [7.34, 7.38, 11.26], [7.34, 1.62, 12.11], [7.34, 5.04, 13.26], [8.79, 2.58, 14.29], [7.34, 0.08, 14.94], [7.34, 5.9, 16.05], [8.81, 3.52, 16.93], [7.34, 1.12, 17.76], [7.34, 6.92, 18.71], [8.81, 4.54, 19.61], [7.34, 2.16, 20.5], [7.34, 7.94, 21.42], [8.81, 5.56, 22.3], [7.34, 3.23, 23.19], [2.94, 4.28, 2.41], [1.47, 6.75, 3.22], [1.47, 0.94, 4.17], [2.94, 3.33, 5.09], [1.47, 5.74, 5.96], [2.94, 8.1, 6.87], [2.94, 2.33, 7.77], [1.47, 4.73, 8.66], [2.94, 7.11, 9.59], [2.94, 1.35, 10.48], [1.48, 3.74, 11.27], [2.94, 0.5, 13.29], [2.94, 6.09, 14.39], [1.48, 3.83, 15.29], [2.94, 1.39, 16.14], [2.94, 7.2, 17.02], [1.47, 4.83, 17.96], [2.94, 2.42, 18.85], [1.47, 0.07, 19.75], [1.47, 5.85, 20.64], [2.94, 3.46, 21.52], [1.47, 1.08, 22.46], [1.47, 6.85, 23.37], [5.87, 4.28, 2.41], [4.4, 6.75, 3.22], [4.4, 0.94, 4.17], [5.87, 3.33, 5.09], [4.4, 5.74, 5.96], [5.87, 8.1, 6.87], [5.87, 2.33, 7.77], [4.41, 4.73, 8.66], [5.87, 7.11, 9.57], [5.87, 1.35, 10.48], [4.39, 3.74, 11.27], [5.87, 6.08, 12.08], [5.87, 0.49, 13.27], [5.9, 6.11, 14.52], [4.4, 3.83, 15.29], [5.87, 1.39, 16.12], [5.87, 7.21, 17.04], [4.4, 4.83, 17.96], [5.87, 2.42, 18.84], [4.41, 0.07, 19.75], [4.4, 5.85, 20.64], [5.87, 3.46, 21.52], [4.41, 1.08, 22.46], [4.4, 6.85, 23.37], [8.81, 4.28, 2.41], [7.34, 6.75, 3.22], [7.34, 0.94, 4.17], [8.81, 3.33, 5.09], [7.34, 5.74, 5.96], [8.81, 8.1, 6.87], [8.81, 2.33, 7.77], [7.34, 4.72, 8.64], [8.81, 7.11, 9.57], [8.82, 1.35, 10.48], [7.34, 3.74, 11.24], [8.82, 6.08, 12.08], [8.82, 0.49, 13.27], [8.78, 6.11, 14.52], [7.34, 3.84, 15.32], [8.81, 1.39, 16.12], [8.82, 7.21, 17.04], [7.34, 4.83, 17.98], [8.81, 2.42, 18.84], [7.34, 0.06, 19.74], [7.34, 5.85, 20.64], [8.81, 3.46, 21.52], [7.34, 1.08, 22.45], [7.34, 6.85, 23.37]], "top_of_the_easiest_route_A": [[2.94, 3.13, 0.38], [1.47, 5.54, 1.38], [2.94, 0.81, 24.15], [2.94, 6.53, 25.02], [5.87, 3.13, 0.38], [4.4, 5.54, 1.38], [5.87, 0.81, 24.15], [5.87, 6.53, 25.02], [8.81, 3.13, 0.38], [7.34, 5.54, 1.38], [8.81, 0.81, 24.15], [8.81, 6.53, 25.02], [1.47, 7.65, 0.39], [1.47, 2.01, 1.63], [2.94, 4.47, 24.13], [1.47, 2.12, 24.96], [4.4, 7.65, 0.39], [4.4, 2.01, 1.63], [5.87, 4.47, 24.13], [4.4, 2.12, 24.96], [7.34, 7.65, 0.39], [7.34, 2.01, 1.63], [8.81, 4.47, 24.13], [7.34, 2.12, 24.96], [2.94, 8.04, 2.07], [2.94, 2.25, 3.16], [1.47, 4.64, 4.04], [2.94, 7.05, 4.89], [2.94, 1.26, 5.84], [1.47, 3.66, 6.74], [2.93, 6.06, 7.65], [2.94, 0.27, 8.55], [1.47, 2.66, 9.43], [2.92, 5.04, 10.42], [1.46, 7.7, 11.29], [1.47, 1.65, 12.12], [1.47, 4.59, 13.19], [2.96, 2.5, 14.34], [1.47, 0.04, 14.97], [1.47, 5.85, 15.94], [2.93, 3.48, 16.94], [1.47, 1.08, 17.78], [1.47, 6.88, 18.68], [2.94, 4.52, 19.6], [1.47, 2.14, 20.5], [1.47, 7.92, 21.41], [2.94, 5.55, 22.3], [1.47, 3.22, 23.19], [5.87, 8.04, 2.07], [5.87, 2.25, 3.16], [4.4, 4.64, 4.04], [5.87, 7.06, 4.89], [5.87, 1.27, 5.83], [4.4, 3.67, 6.73], [5.87, 6.06, 7.62], [5.87, 0.29, 8.54], [4.4, 2.7, 9.41], [5.87, 5.02, 10.31], [4.44, 7.44, 11.3], [4.38, 1.73, 12.1], [4.45, 4.88, 13.19], [5.87, 2.56, 14.3], [4.41, 0.04, 14.93], [4.4, 5.86, 15.99], [5.87, 3.48, 16.93], [4.41, 1.08, 17.76], [4.4, 6.89, 18.69], [5.87, 4.52, 19.6], [4.4, 2.13, 20.5], [4.4, 7.92, 21.41], [5.87, 5.55, 22.3], [4.4, 3.22, 23.19], [8.81, 8.04, 2.07], [8.81, 2.25, 3.16], [7.34, 4.64, 4.04], [8.81, 7.05, 4.89], [8.81, 1.26, 5.84], [7.34, 3.67, 6.73], [8.81, 6.06, 7.65], [8.8, 0.27, 8.55], [7.35, 2.7, 9.41], [8.82, 5.04, 10.42], [7.31, 7.44, 11.3], [7.37, 1.73, 12.1], [7.3, 4.88, 13.19], [8.79, 2.5, 14.34], [7.34, 0.04, 14.93], [7.35, 5.86, 15.99], [8.81, 3.48, 16.94], [7.34, 1.08, 17.76], [7.34, 6.89, 18.69], [8.81, 4.52, 19.6], [7.34, 2.13, 20.5], [7.34, 7.92, 21.41], [8.81, 5.55, 22.3], [7.34, 3.22, 23.19], [2.94, 4.29, 2.42], [1.47, 6.76, 3.22], [1.47, 0.96, 4.18], [2.93, 3.35, 5.1], [1.47, 5.76, 5.98], [2.94, 8.13, 6.88], [2.94, 2.37, 7.77], [1.47, 4.76, 8.7], [2.94, 7.17, 9.61], [2.94, 1.39, 10.47], [1.47, 3.61, 11.26], [2.94, 0.48, 13.26], [2.97, 6.04, 14.38], [1.47, 3.76, 15.32], [2.93, 1.34, 16.15], [2.93, 7.16, 17.0], [1.47, 4.8, 17.95], [2.94, 2.39, 18.85], [1.47, 0.04, 19.75], [1.47, 5.83, 20.63], [2.94, 3.45, 21.52], [1.47, 1.07, 22.46], [1.47, 6.84, 23.37], [5.87, 4.29, 2.42], [4.4, 6.76, 3.22], [4.4, 0.96, 4.18], [5.87, 3.35, 5.09], [4.4, 5.76, 5.97], [5.87, 8.13, 6.88], [5.87, 2.38, 7.77], [4.41, 4.78, 8.67], [5.87, 7.15, 9.6], [5.87, 1.52, 10.42], [4.39, 3.8, 11.26], [5.87, 6.12, 12.09], [5.87, 0.55, 13.22], [5.87, 6.07, 14.52], [4.4, 3.78, 15.32], [5.87, 1.34, 16.12], [5.87, 7.17, 17.03], [4.4, 4.8, 17.96], [5.87, 2.39, 18.84], [4.41, 0.04, 19.74], [4.4, 5.83, 20.64], [5.87, 3.45, 21.52], [4.41, 1.07, 22.45], [4.4, 6.84, 23.37], [8.81, 4.29, 2.42], [7.34, 6.76, 3.22], [7.34, 0.96, 4.18], [8.81, 3.35, 5.1], [7.35, 5.76, 5.97], [8.81, 8.13, 6.88], [8.81, 2.37, 7.77], [7.34, 4.78, 8.67], [8.8, 7.17, 9.61], [8.81, 1.39, 10.47], [7.36, 3.8, 11.26], [10.29, 5.9, 11.76], [8.81, 0.48, 13.26], [8.78, 6.04, 14.37], [7.35, 3.78, 15.32], [8.81, 1.34, 16.15], [8.82, 7.16, 17.0], [7.34, 4.8, 17.96], [8.81, 2.39, 18.85], [7.34, 0.04, 19.74], [7.34, 5.83, 20.64], [8.81, 3.45, 21.52], [7.34, 1.07, 22.45], [7.34, 6.84, 23.37]]}, "run_times": ["search for forms and paths on the learned potential PET-MAD (167 atoms): 2,199 s on 16 vCPUs (AMD EPYC).", "r²SCAN relaxations of forms, paths and saddles in the DFT code, in which at least one calculation stopped for want of memory, 15 runs: 383 to 2,241 s each on 8 vCPUs (AMD EPYC, Intel Xeon).", "r²SCAN relaxations of forms, paths and saddles in the DFT code, 15 runs (167 atoms): 519 to 4,040 s each on 16 vCPUs (AMD EPYC, Intel Xeon).", "search for forms and paths on the learned potential PET-MAD, 8 runs (127 to 167 atoms): 3 to 2,396 s each on 8 vCPUs (AMD EPYC, Intel Xeon).", "r²SCAN single point, with a search for lower electronic states, in the DFT code, 14 runs (127 to 167 atoms): 55 to 98 s each on one H100.", "PBEsol stresses of the perfect crystal, for its lattice, in the DFT code (2 atoms): 7 s on 16 vCPUs (AMD EPYC).", "PBEsol single point, with a search for lower electronic states, in the DFT code, 3 runs (167 atoms): 36 to 43 s each on one H100.", "RPBE stresses of the perfect crystal, for its lattice, in the DFT code (2 atoms): 10 s on 16 vCPUs (AMD EPYC).", "RPBE single point, with a search for lower electronic states, in the DFT code, 3 runs (167 atoms): 35 to 39 s each on one H100.", "r²SCAN single point, with a search for lower electronic states, in the DFT code, 4 runs (127 to 168 atoms): 468 to 1,312 s each on 16 vCPUs (AMD EPYC, Intel Xeon).", "PBEsol single point, with a search for lower electronic states, in the DFT code, 4 runs (127 to 168 atoms): 308 to 972 s each on 16 vCPUs (AMD EPYC, Intel Xeon).", "RPBE single point, with a search for lower electronic states, in the DFT code, 4 runs (127 to 168 atoms): 261 to 596 s each on 16 vCPUs (AMD EPYC, AMD EPYC 9R45, Intel Xeon).", "r²SCAN relaxations of forms, paths and saddles in the DFT code, 3 runs (127 atoms): 1,222 to 2,364 s each on 8 vCPUs (AMD EPYC, AMD EPYC 9755, Intel Xeon)."]}